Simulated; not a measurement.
{"formula": "Ca2Mn7P4", "space_group": "Pmn2_1", "property": "orbital make-up of the electronic states", "method": {"name": "r²SCAN, with Löwdin's projections of the states", "program": "our DFT code", "known_error": "In our tests on 61 crystals, our DFT code and VASP agreed within 0.05 eV on a centre and 1 point on a share nine times in ten, but another choice of orbitals often changes a share by 10 to 60% of itself, and typically moves a centre by 0.1 eV, or by 0.3 for an early metal's d and 0.7 for a metal's p."}, "notes": ["Our DFT code projects the states on free atoms' orbitals, made orthogonal by Löwdin's method, and our own script averages over energy, so counts and shares are approximate.", "A shell's centre is the mean energy of the middle 80% of its filled states, over all its element's atoms, and its marks are the means around their 10% and 90% points. Its count includes its share of the bonds, so a formally empty shell has one too.", "Energies are from the Fermi level, and states are counted down to −12 eV, or −17 for P 3p. A shell may have gaps between its marks, so its centre is a mean and needn't be a level. Weight in a distant band can pull a mark far out, and the centre too.", "Densities of states are of both spins, and are converged to about 5%, except beside narrow peaks and in dips. Those at the Fermi level are averaged over about 0.1 eV, so beside a steep edge they take in its tail.", "The rest of the states lies in shells that aren't named, such as most elements' outer s, or in no orbital, as between the atoms. Most metals' empty p shells aren't projected on, so their neighbours' counts and shares take in part of that weight.", "The empty d shell of Ca is projected on for the shares, and not for the counts.", "The d shell of Ca is wide enough to take in part of the neighbours' states, so its weight at the Fermi level can be too high.", "The remaining notes are on the crystal's structure and ground state.", "A non-collinear magnetic order, of which none was calculated, may be lower.", "r²SCAN can give a metal moments that are too large, or that the real one lacks, and can choose the wrong order.", "r²SCAN's large moments on Mn made several metals' volumes over 5% too large in our tests."], "values": {"filled_shells": {"Mn 3d": {"electrons_per_atom": 5.7, "centre_eV": -3.04, "lower_mark_eV": -5.1, "upper_mark_eV": -1.0}, "P 3p": {"electrons_per_atom": 4.3, "centre_eV": -4.4, "lower_mark_eV": -6.4, "upper_mark_eV": -1.6}}, "states_at_the_fermi_level_per_eV_per_atom": 0.68, "mean_states_per_eV_per_atom_in_ranges_from_the_fermi_level": {"−1.5 to 0 eV": 0.46, "−0.3 to 0 eV": 0.5, "0 to 0.3 eV": 0.56, "0 to 1.5 eV": 0.75}, "shares_at_the_fermi_level_percent": {"Mn 3d": 70, "Ca 3d": 10, "P 3p": 5, "the rest": 15}, "states_at_the_fermi_level_per_eV_per_atom_of_its_element": {"Ca 3d": 0.44, "Mn 3d": 0.89, "P 3p": 0.11}}, "structure": {"cell": {"a": 3.81, "b": 9.851, "c": 10.999}, "sites": [["Ca", "2a", 0, 0.0681, 0], ["Ca", "2a", 0, 0.4341, 0.2145], ["Mn", "2a", 0, 0.0959, 0.6824], ["Mn", "2a", 0, 0.1842, 0.4323], ["Mn", "2a", 0, 0.4036, 0.9213], ["Mn", "2a", 0, 0.4358, 0.5124], ["Mn", "2a", 0, 0.7476, 0.0919], ["Mn", "2a", 0, 0.7621, 0.321], ["Mn", "2a", 0, 0.8326, 0.7394], ["P", "2a", 0, 0.0099, 0.2865], ["P", "2a", 0, 0.3394, 0.7129], ["P", "2a", 0, 0.6525, 0.8946], ["P", "2a", 0, 0.6898, 0.5347]], "relaxed_in": "r²SCAN", "starting_structure": "a guess, made by putting other elements into another crystal's structure, and relaxing or resizing it with learned potentials"}, "ground_state": {"method": "r²SCAN", "program": "our DFT code", "energy_above_hull_meV_per_atom": 94, "magnetic_order": "antiferromagnetic"}, "notes_on_the_results": {"notes": ["Within 1.5 eV of the Fermi level the density of states, per eV and atom and averaged over about 0.1 eV, is highest (0.98) at the upper end of that range. Within 1.5 eV of the Fermi level it is lowest (0.34) at −1.00 eV."]}, "run_times": {"this_property": ["Our DFT code, r²SCAN single point with density of states, 2 runs (26 atoms, 144 k-points, 714-point k-mesh for the density of states, spin-polarised): 11 to 12 min each on 16 vCPUs (Intel Xeon).", "Of these, the runs added for the analysis of the shells (methods run: r²SCAN) used 2.8 vCPU-hours.", "Of these, the runs added for the analysis of the Fermi level (methods run: r²SCAN) used 3.2 vCPU-hours.", "A calculation may also rest on runs that weren't added for it."]}}